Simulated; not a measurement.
{"material": "Fm-3m HfO₂(111) on I-42d AgGaTe₂(101)", "family": "junctions of semiconductors and insulators", "design": {"substrate": "AgGaTe2", "film": "HfO2 Fm-3m", "fit": 1}, "method": "One abrupt interface between two stoichiometric slabs in vacuum, at 0 K, with the film strained to the substrate. Indices are on the axes of each space group's standard setting. Each crystal was relaxed beforehand in r²SCAN+rVV10 in VASP. The learned potential PET-MAD ranked its faces and endings, and with D3 chose the arrangement, and but for magnetic metals and some other magnets set the film's thinning and inner displacements and each slab's far face, which DFT holds as they are. r²SCAN+rVV10 in our DFT code (PAW, 480 eV, dipole correction) relaxed up to 6 Å on each side of the interface, and the same atoms of each slab alone, for up to three pairs of endings. The values are those of the pair with the highest work of separation less the cost of its two cuts, which is the potential's less what the bare slabs gain in DFT. Band edges are those of the unstrained bulk crystals in HSE06, plus any spin–orbit shift from r²SCAN in VASP, lined up by the atoms' potentials in each slab's middle, and followed to the interface along any field there.", "check_against_measurements": {"summary": "The valence offsets were compared with published measurements on 103 pairs, whatever face was measured, and the conduction offsets on 40, many of them derived from measured gaps. They were 0.91 and 0.93 eV off (root mean square). Half of the valence offsets were within 0.38 eV, but 19 missed by over 1 eV, and the worst by 3.9 eV. Sorted afterwards, those with a face that is said to be made neutral by a partly filled plane, or with a warning of a field, did no better than predicting no change, and those with a gap of over 6 eV were about 1.2 eV off. The work and the dipole are unchecked. About a fifth of the library was added after this comparison: most of its magnets, ordered alloys and semimetals, every crystal of over 24 atoms, and those with Pr, Nd or a noble gas.", "properties": {"valence offset": {"bar": "missed, with a mean error in a change of 0.92 eV, against a bar of 0.35 and 1.76 for predicting no change", "least_change_taken_as_resolved": "0.95 eV"}, "conduction offset": {"bar": "missed, with a mean error in a change of 0.70 eV, against a bar of 0.35 and 1.42 for predicting no change", "least_change_taken_as_resolved": "0.95 eV"}}}, "known_limit": "Our DFT code often warns that a k-mesh, which is shifted off Γ, lacks the crystal's symmetry. For 107 bulk crystals with that warning, the HSE06 gaps were within 0.1 eV of VASP's. Its effect on the slabs is untested.", "warnings": ["Nothing tests how far the two crystals would react in time, or whether this interface could be grown. Other faces, endings or oxygen contents can give very different values."], "substrate": {"formula": "AgGaTe2", "space_group": "I-42d", "lattice_lengths_A": [6.32, 6.32, 12.068], "face": "(101)", "cells_in_the_ending": 1, "outer_planes_before_relaxing": "Te, Ga at 0.6 Å, Te at 1.3 Å, Ga at 2.0 Å", "on_the_relaxed_bare_face": "each element's outermost atom lies at a depth of 0.0 Å for Te, 1.2 Å for Ga and 3.2 Å for Ag", "hse06_gap_eV": 1.06, "r2scan_rvv10_gap_without_spin_orbit_coupling_eV": 0.77, "spin_orbit_coupling_included": true, "bare_ionisation_energy_eV": 5.22, "bare_electron_affinity_eV": 4.16}, "film": {"formula": "HfO2", "space_group": "Fm-3m", "lattice_lengths_A": [5.038, 5.038, 5.038], "face": "(111)", "cells_in_the_ending": 1, "outer_planes_before_relaxing": "O, Hf at 0.7 Å, O at 1.5 Å, O at 2.9 Å", "on_the_relaxed_bare_face": "each element's outermost atom lies at a depth of 0.0 Å for O and 0.8 Å for Hf", "note": "The lattice lengths are the unstrained crystal's, and the bare levels the strained film's.", "hse06_gap_eV": 5.43, "r2scan_rvv10_gap_without_spin_orbit_coupling_eV": 4.29, "spin_orbit_coupling_included": true, "bare_ionisation_energy_eV": 8.04, "bare_electron_affinity_eV": 2.61}, "fit": "8 cells of HfO₂(111) on 2 of AgGaTe₂(101), with [1-21] along [010], in 86.1 Å² and 232 atoms; the film is strained by +2.4% and −4.4% in the plane and +1.5% along its normal", "values": {"valence_offset_eV": -3.15, "conduction_offset_eV": 1.23, "work_of_separation_J_per_m2": 0.42, "shortest_distance_across_A": 1.91, "interface_dipole_eV": -0.33, "alignment": "straddling (type I), with the lower conduction edge in AgGaTe₂ and the higher valence edge in AgGaTe₂"}, "standard_errors": {}, "definitions": {"valence_offset_eV": "The film's valence edge less the substrate's.", "conduction_offset_eV": "The film's conduction edge less the substrate's.", "work_of_separation_J_per_m2": "The energy to part the interface into two relaxed slabs, with the film still strained.", "shortest_distance_across_A": "The shortest distance between an atom of the substrate and one of the film.", "interface_dipole_eV": "How far joining raises the film's levels against the substrate's, from where a common vacuum level puts them."}, "search": ["the learned potential PET-MAD, with D3's dispersion, relaxed 32 placings of 2 pairs of endings, and has a work of separation of 0.47 J/m² for this one", "AgGaTe₂ ends, before relaxing and in one cell of its face, in Te, Ga at 0.6 Å, Te at 1.3 Å, Ga at 2.0 Å", "HfO₂ ends, before relaxing and in one cell of its face, in O, Hf at 0.7 Å, O at 1.5 Å, O at 2.9 Å"], "other_endings": ["in the same DFT with AgGaTe₂ ending in Ag, Te at 0.7 Å, Ag at 1.4 Å, Te at 2.2 Å, which ranks 0.12 J/m² behind: valence offset −3.18 eV, conduction offset +1.19 eV, dipole −0.26 eV and work of separation 0.30 J/m², with a bare ionisation energy of 5.11 eV for AgGaTe₂ and O–Ag nearest across (its joined cell's furthest atom, of Ag, moved 1.05 Å; less sure, for a rearranged bare slab)"], "bonding": "shortest distance across 1.91 Å (O–Ga, the film's atom first); contacts within 1.17 times their covalent radii and 0.7 Å of both atoms' shortest: O–Ga 1.2 per nm² at 1.91 Å, Hf–Te 2.3 per nm² at 3.12–3.13 Å", "structure": {"cell_A": [[6.32, 0.0, 0.0], [0.0, 13.622, 0.0], [0.0, 0.0, 56.0]], "symbols": "Ag Te Ag Te Ga Te Ga Te Ag Te Ag Te Ga Te Ga Te Ag Te Ag Te Ga Te Ga Te Ag Te Ag Te Ga Te Ga Te Ag Te Ag Te Ga Te Ga Te Ag Te Ag Te Ga Te Ga Te Ag Te Ag Te Ga Te Ga Te Ag Te Ag Te Ga Te Ga Te O Hf O O Hf O O Hf O O Hf O O Hf O O Hf O O Hf O O Hf O O Hf O O Hf O O Hf O O Hf O O Hf O O Hf O O Hf O O Hf O O Hf O O Hf O O Hf O O Hf O O Hf O O Hf O O Hf O O Hf O O Hf O O Hf O O Hf O O Hf O O Hf O O Hf O O Hf O O Hf O O Hf O O Hf O O Hf O O Hf O O Hf O O Hf O O Hf O O Hf O O Hf O O Hf O O Hf O O Hf O O Hf O O Hf O O Hf O O Hf O O Hf O O Hf O O Hf O O Hf O O Hf O O Hf O O Hf O O Hf O", "substrate_atoms": 64, "positions_from_the_learned_potential_A": [[6.15, 2.56, 7.51], [4.11, 4.02, 6.79], [5.97, 5.41, 8.22], [1.73, 1.2, 8.7], [3.24, 3.36, 9.15], [1.73, 5.39, 9.96], [0.01, 0.7, 10.64], [4.75, 2.71, 11.23], [6.32, 4.83, 12.04], [1.47, 0.09, 12.74], [3.16, 2.15, 13.44], [1.58, 4.28, 14.24], [3.16, 6.29, 14.84], [4.85, 1.55, 15.54], [6.32, 3.62, 16.24], [4.74, 5.64, 16.84], [3.16, 0.95, 17.64], [1.47, 3.02, 18.34], [3.16, 5.09, 19.04], [4.74, 0.4, 19.84], [6.32, 2.41, 20.44], [4.85, 4.48, 21.14], [6.32, 6.55, 21.84], [1.58, 1.76, 22.44], [3.23, 3.84, 23.36], [1.4, 5.88, 23.91], [0.19, 1.18, 24.78], [4.76, 3.18, 25.58], [6.26, 5.27, 26.06], [1.66, 0.56, 27.02], [3.15, 2.68, 27.67], [1.94, 5.08, 27.67], [3.0, 9.37, 7.51], [0.95, 10.84, 6.79], [2.81, 12.22, 8.22], [4.89, 8.01, 8.7], [0.09, 10.17, 9.15], [4.89, 12.2, 9.96], [3.17, 7.51, 10.64], [1.59, 9.52, 11.23], [3.16, 11.64, 12.04], [4.63, 6.9, 12.74], [6.32, 8.97, 13.44], [4.74, 11.09, 14.24], [6.32, 13.1, 14.84], [1.69, 8.36, 15.54], [3.16, 10.43, 16.24], [1.58, 12.45, 16.84], [6.32, 7.76, 17.64], [4.63, 9.83, 18.34], [0.0, 11.9, 19.04], [1.58, 7.21, 19.84], [3.16, 9.22, 20.44], [1.69, 11.29, 21.14], [3.16, 13.36, 21.84], [4.74, 8.57, 22.44], [6.26, 10.73, 23.26], [4.64, 12.86, 23.94], [3.24, 7.79, 24.64], [1.8, 10.12, 25.22], [3.15, 12.29, 26.05], [4.79, 7.34, 26.87], [6.04, 9.55, 26.58], [4.96, 11.55, 27.74], [1.85, 4.09, 49.21], [4.14, 4.09, 48.36], [2.95, 5.79, 47.62], [4.12, 4.09, 46.21], [3.05, 5.79, 45.45], [1.99, 4.09, 44.7], [3.15, 5.79, 43.24], [2.07, 4.09, 42.49], [4.16, 4.09, 41.74], [2.09, 4.09, 40.29], [4.18, 4.09, 39.54], [3.1, 5.79, 38.79], [4.2, 4.09, 37.34], [3.12, 5.79, 36.59], [2.05, 4.09, 35.84], [3.23, 5.82, 34.39], [2.16, 4.1, 33.65], [4.16, 4.13, 32.86], [2.22, 4.0, 31.22], [4.3, 4.15, 30.71], [3.63, 5.83, 29.82], [1.85, 7.49, 49.21], [4.14, 7.49, 48.36], [2.95, 9.19, 47.62], [4.12, 7.49, 46.21], [3.05, 9.19, 45.45], [1.99, 7.49, 44.7], [3.15, 9.2, 43.24], [2.07, 7.49, 42.49], [4.16, 7.49, 41.74], [2.09, 7.49, 40.29], [4.18, 7.49, 39.54], [3.1, 9.2, 38.79], [4.2, 7.49, 37.34], [3.12, 9.2, 36.59], [2.05, 7.49, 35.84], [3.18, 9.19, 34.37], [2.14, 7.48, 33.61], [4.28, 7.56, 32.82], [2.24, 7.37, 31.42], [4.31, 7.52, 30.7], [3.23, 9.15, 29.92], [5.01, 5.79, 49.21], [0.98, 5.79, 48.36], [6.11, 7.49, 47.62], [0.96, 5.79, 46.21], [6.21, 7.49, 45.45], [5.15, 5.79, 44.7], [6.3, 7.49, 43.24], [5.23, 5.79, 42.49], [1.0, 5.79, 41.74], [5.25, 5.79, 40.29], [1.02, 5.79, 39.54], [6.26, 7.49, 38.79], [1.04, 5.79, 37.34], [6.28, 7.49, 36.59], [5.21, 5.79, 35.84], [0.05, 7.47, 34.36], [5.29, 5.79, 33.67], [1.15, 5.71, 32.87], [5.46, 5.79, 31.54], [1.03, 5.77, 30.69], [0.13, 7.5, 29.91], [1.85, 10.9, 49.21], [4.14, 10.9, 48.36], [2.95, 12.6, 47.62], [4.12, 10.9, 46.21], [3.05, 12.6, 45.45], [1.99, 10.9, 44.7], [3.15, 12.6, 43.24], [2.07, 10.9, 42.49], [4.16, 10.9, 41.74], [2.09, 10.9, 40.29], [4.18, 10.9, 39.54], [3.1, 12.6, 38.79], [4.2, 10.9, 37.34], [3.12, 12.6, 36.59], [2.05, 10.9, 35.84], [3.15, 12.61, 34.38], [2.15, 10.88, 33.69], [4.26, 10.9, 32.94], [2.25, 10.9, 31.58], [4.09, 10.88, 30.73], [3.15, 12.67, 29.94], [5.01, 9.19, 49.21], [0.98, 9.19, 48.36], [6.11, 10.9, 47.62], [0.96, 9.19, 46.21], [6.21, 10.89, 45.45], [5.15, 9.19, 44.7], [6.3, 10.9, 43.24], [5.23, 9.2, 42.49], [1.0, 9.2, 41.74], [5.25, 9.2, 40.29], [1.02, 9.2, 39.54], [6.26, 10.9, 38.79], [1.04, 9.2, 37.34], [6.28, 10.9, 36.59], [5.21, 9.2, 35.84], [0.1, 10.91, 34.36], [5.33, 9.21, 33.61], [1.06, 9.14, 32.84], [5.41, 9.36, 31.35], [1.15, 9.17, 30.7], [0.67, 10.88, 29.68], [1.85, 0.68, 49.21], [4.14, 0.68, 48.36], [2.95, 2.38, 47.62], [4.12, 0.68, 46.21], [3.05, 2.38, 45.45], [1.99, 0.68, 44.7], [3.15, 2.38, 43.24], [2.07, 0.68, 42.49], [4.16, 0.68, 41.74], [2.09, 0.68, 40.29], [4.18, 0.68, 39.54], [3.1, 2.38, 38.79], [4.2, 0.68, 37.34], [3.12, 2.38, 36.59], [2.05, 0.68, 35.84], [3.21, 2.35, 34.35], [2.13, 0.68, 33.61], [4.26, 0.57, 32.85], [2.3, 0.95, 31.38], [4.31, 0.62, 30.72], [3.78, 2.41, 29.42], [5.01, 12.6, 49.21], [0.98, 12.6, 48.36], [6.11, 0.68, 47.62], [0.96, 12.6, 46.21], [6.21, 0.68, 45.45], [5.15, 12.6, 44.7], [6.3, 0.68, 43.24], [5.23, 12.6, 42.49], [1.0, 12.6, 41.74], [5.25, 12.6, 40.29], [1.02, 12.6, 39.54], [6.26, 0.68, 38.79], [1.04, 12.6, 37.34], [6.28, 0.68, 36.59], [5.21, 12.6, 35.84], [0.04, 0.69, 34.38], [5.32, 12.58, 33.63], [1.05, 12.69, 32.76], [5.35, 12.47, 31.3], [1.14, 12.6, 30.63], [0.08, 0.7, 29.96], [5.01, 2.38, 49.21], [0.98, 2.38, 48.36], [6.11, 4.08, 47.62], [0.96, 2.38, 46.21], [6.21, 4.08, 45.45], [5.15, 2.38, 44.7], [6.3, 4.09, 43.24], [5.23, 2.38, 42.49], [1.0, 2.38, 41.74], [5.25, 2.38, 40.29], [1.02, 2.38, 39.54], [6.26, 4.09, 38.79], [1.04, 2.38, 37.34], [6.28, 4.09, 36.59], [5.21, 2.38, 35.84], [6.3, 4.09, 34.39], [5.26, 2.38, 33.7], [1.02, 2.44, 32.92], [5.25, 2.35, 31.55], [0.86, 2.4, 30.85], [6.28, 4.04, 29.95]], "relaxed_positions_A": [[6.15, 2.56, 7.51], [4.11, 4.02, 6.79], [5.97, 5.41, 8.22], [1.73, 1.2, 8.7], [3.24, 3.36, 9.15], [1.73, 5.39, 9.96], [0.01, 0.7, 10.64], [4.75, 2.71, 11.23], [6.32, 4.83, 12.04], [1.47, 0.09, 12.74], [3.16, 2.15, 13.44], [1.58, 4.28, 14.24], [3.16, 6.29, 14.84], [4.85, 1.55, 15.54], [6.32, 3.62, 16.24], [4.74, 5.64, 16.84], [3.16, 0.95, 17.64], [1.47, 3.02, 18.34], [3.16, 5.09, 19.04], [4.74, 0.4, 19.84], [6.32, 2.41, 20.44], [4.85, 4.48, 21.14], [6.32, 6.55, 21.84], [1.58, 1.76, 22.44], [3.24, 3.84, 23.35], [1.39, 5.87, 23.93], [0.2, 1.17, 24.76], [4.76, 3.17, 25.59], [6.23, 5.28, 26.04], [1.65, 0.56, 27.04], [3.14, 2.68, 27.65], [1.92, 5.08, 27.66], [3.0, 9.37, 7.51], [0.95, 10.84, 6.79], [2.81, 12.22, 8.22], [4.89, 8.01, 8.7], [0.09, 10.17, 9.15], [4.89, 12.2, 9.96], [3.17, 7.51, 10.64], [1.59, 9.52, 11.23], [3.16, 11.64, 12.04], [4.63, 6.9, 12.74], [6.32, 8.97, 13.44], [4.74, 11.09, 14.24], [6.32, 13.1, 14.84], [1.69, 8.36, 15.54], [3.16, 10.43, 16.24], [1.58, 12.45, 16.84], [6.32, 7.76, 17.64], [4.63, 9.83, 18.34], [0.0, 11.9, 19.04], [1.58, 7.21, 19.84], [3.16, 9.22, 20.44], [1.69, 11.29, 21.14], [3.16, 13.36, 21.84], [4.74, 8.57, 22.44], [6.28, 10.73, 23.26], [4.63, 12.84, 23.95], [3.25, 7.77, 24.63], [1.79, 10.09, 25.25], [3.11, 12.27, 26.03], [4.76, 7.34, 26.89], [6.05, 9.54, 26.62], [4.95, 11.56, 27.73], [1.85, 4.09, 49.2], [4.15, 4.09, 48.35], [2.96, 5.79, 47.6], [4.12, 4.09, 46.2], [3.05, 5.79, 45.44], [2.0, 4.09, 44.69], [3.15, 5.79, 43.23], [2.08, 4.09, 42.48], [4.17, 4.09, 41.73], [2.1, 4.09, 40.28], [4.19, 4.09, 39.53], [3.11, 5.79, 38.78], [4.21, 4.09, 37.32], [3.13, 5.79, 36.57], [2.06, 4.09, 35.82], [3.25, 5.83, 34.37], [2.18, 4.11, 33.6], [4.19, 4.14, 32.85], [2.24, 3.98, 31.26], [4.33, 4.15, 30.7], [3.55, 5.83, 29.89], [1.85, 7.49, 49.2], [4.15, 7.49, 48.35], [2.96, 9.2, 47.6], [4.12, 7.49, 46.2], [3.05, 9.19, 45.44], [2.0, 7.49, 44.69], [3.15, 9.2, 43.23], [2.08, 7.5, 42.48], [4.17, 7.5, 41.73], [2.1, 7.5, 40.28], [4.19, 7.5, 39.53], [3.11, 9.2, 38.78], [4.21, 7.5, 37.32], [3.13, 9.2, 36.57], [2.06, 7.5, 35.82], [3.19, 9.18, 34.36], [2.15, 7.48, 33.58], [4.3, 7.56, 32.8], [2.25, 7.4, 31.43], [4.35, 7.52, 30.67], [3.24, 9.14, 29.9], [5.01, 5.79, 49.2], [0.99, 5.79, 48.35], [6.12, 7.49, 47.6], [0.96, 5.79, 46.2], [6.21, 7.49, 45.44], [5.16, 5.79, 44.69], [6.31, 7.5, 43.23], [5.24, 5.79, 42.48], [1.01, 5.79, 41.73], [5.26, 5.79, 40.28], [1.03, 5.79, 39.53], [6.27, 7.5, 38.78], [1.05, 5.79, 37.32], [6.29, 7.5, 36.57], [5.22, 5.79, 35.82], [0.07, 7.48, 34.36], [5.33, 5.8, 33.62], [1.16, 5.72, 32.87], [5.5, 5.8, 31.5], [1.1, 5.77, 30.6], [0.15, 7.51, 29.89], [1.85, 10.9, 49.2], [4.15, 10.9, 48.35], [2.96, 12.6, 47.6], [4.12, 10.9, 46.2], [3.05, 12.6, 45.44], [2.0, 10.9, 44.69], [3.15, 12.6, 43.23], [2.08, 10.9, 42.48], [4.17, 10.9, 41.73], [2.1, 10.9, 40.28], [4.19, 10.9, 39.53], [3.11, 12.6, 38.78], [4.21, 10.9, 37.32], [3.13, 12.6, 36.57], [2.06, 10.9, 35.82], [3.15, 12.62, 34.37], [2.18, 10.89, 33.65], [4.28, 10.9, 32.95], [2.29, 10.89, 31.56], [4.1, 10.88, 30.66], [3.16, 12.69, 29.96], [5.01, 9.2, 49.2], [0.99, 9.2, 48.35], [6.12, 10.9, 47.6], [0.96, 9.2, 46.2], [6.21, 10.9, 45.44], [5.16, 9.2, 44.69], [6.31, 10.9, 43.23], [5.24, 9.2, 42.48], [1.01, 9.2, 41.73], [5.26, 9.2, 40.28], [1.03, 9.2, 39.53], [6.27, 10.9, 38.78], [1.05, 9.2, 37.32], [6.29, 10.9, 36.57], [5.22, 9.2, 35.82], [0.12, 10.91, 34.35], [5.35, 9.22, 33.58], [1.07, 9.16, 32.82], [5.42, 9.37, 31.33], [1.17, 9.18, 30.68], [0.7, 10.88, 29.67], [1.85, 0.68, 49.2], [4.15, 0.68, 48.35], [2.96, 2.38, 47.6], [4.12, 0.68, 46.2], [3.05, 2.38, 45.44], [2.0, 0.68, 44.69], [3.15, 2.39, 43.23], [2.08, 0.68, 42.48], [4.17, 0.68, 41.73], [2.1, 0.68, 40.28], [4.19, 0.68, 39.53], [3.11, 2.39, 38.78], [4.21, 0.68, 37.32], [3.13, 2.39, 36.57], [2.06, 0.68, 35.82], [3.23, 2.36, 34.34], [2.16, 0.68, 33.57], [4.27, 0.57, 32.83], [2.32, 0.97, 31.38], [4.32, 0.63, 30.68], [3.79, 2.42, 29.43], [5.01, 12.6, 49.2], [0.99, 12.6, 48.35], [6.12, 0.68, 47.6], [0.96, 12.6, 46.2], [6.21, 0.68, 45.44], [5.16, 12.6, 44.69], [6.31, 0.68, 43.23], [5.24, 12.6, 42.48], [1.01, 12.6, 41.73], [5.26, 12.6, 40.28], [1.03, 12.6, 39.53], [6.27, 0.68, 38.78], [1.05, 12.6, 37.32], [6.29, 0.68, 36.57], [5.22, 12.6, 35.82], [0.05, 0.68, 34.37], [5.35, 12.58, 33.57], [1.08, 12.69, 32.74], [5.37, 12.45, 31.3], [1.15, 12.59, 30.6], [0.08, 0.7, 29.97], [5.01, 2.39, 49.2], [0.99, 2.39, 48.35], [6.12, 4.09, 47.6], [0.96, 2.39, 46.2], [6.21, 4.09, 45.44], [5.16, 2.39, 44.69], [6.31, 4.09, 43.23], [5.24, 2.39, 42.48], [1.01, 2.39, 41.73], [5.26, 2.39, 40.28], [1.03, 2.39, 39.53], [6.27, 4.09, 38.78], [1.05, 2.39, 37.32], [6.29, 4.09, 36.57], [5.22, 2.39, 35.82], [6.32, 4.09, 34.39], [5.28, 2.38, 33.68], [1.02, 2.44, 32.91], [5.27, 2.36, 31.55], [0.88, 2.4, 30.82], [6.3, 4.04, 29.95]], "largest_force_eV_per_A": 0.048}, "run_times": ["structure search with the learned potential PET-MAD and D3 (232 atoms): 740 s on 16 vCPUs (AMD EPYC).", "r²SCAN+rVV10 potentials and edges of a bulk crystal in our DFT code, 2 runs (3 to 8 atoms): 7 to 8 s each on 16 vCPUs (AMD EPYC, Intel Xeon).", "HSE06 band edges of a bulk crystal in our DFT code, 2 runs (3 to 8 atoms): 8 to 13 s each on 16 vCPUs (AMD EPYC, Intel Xeon).", "r²SCAN+rVV10 relaxation of a slab in our DFT code, 5 runs (64 to 232 atoms): 111 to 2,002 s each on 16 vCPUs (AMD EPYC, Intel Xeon).", "r²SCAN+rVV10 single point of a slab in our DFT code, 5 runs (64 to 232 atoms): 48 to 615 s each on 16 vCPUs (AMD EPYC, Intel Xeon)."]}